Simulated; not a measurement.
{"series": "Adsorption of H on NHx-ended nitrides, beyond DFT", "what_changes": "the nitride", "about": "These values are gathered from the members' own records, and the series may have further members that aren't given here. A pair of members is compared in the methods that have both. The methods disagree on it if two put it in opposite orders, each by more than any stated margin, and it's otherwise too close to tell if one is within that margin. Signs are counted likewise. A percentage is null where the mean size is within the margin. Agreement between methods doesn't show that they're right.", "quantities": [{"quantity": "adsorption energy, in eV", "methods_and_checks": ["Plane-wave PAW DFT, with one adsorbate in a periodic slab's cell. A learned potential proposed the poses, r²SCAN+rVV10 relaxed the best, and the other functionals took its lowest structure, which they relaxed again on metals and left as it was elsewhere, so another form may be lower in them. Each value is for the lowest structure found in which the adsorbate stays whole, counted from the clean slab and the free adsorbate, and is negative for binding. A member that reacted in every start, or in effect in its lowest structure, is missing. Reactions weren't searched for and no barrier was calculated, so a member with no remark on a lower product may be only metastable too. Members can also differ in their cell, as each one's coverage shows, and unlike surfaces in their slab's thickness and in how fully they're ended. The methods beyond DFT are single points on r²SCAN+rVV10's structures. The RPA takes the whole slab and PBEsol's orbitals, and rSE adds renormalised single excitations. A CCSD(T)-corrected value is RPA+rSE's on the slab, or failing that r²SCAN+rVV10's, plus CCSD(T)'s difference from it on a capped cluster."], "members": [{"member": "TiN(111), with a full layer of NH in the places of the next N", "note": "1.1 per nm²; H bonded to the surface's N at 1.02 Å; in r²SCAN+rVV10 its class is unchecked against measurements; in RPA its class is unchecked against measurements", "RPA": -2.2, "r²SCAN+rVV10": -2.1, "rev-vdW-DF2": -2.25, "vdW-DF2": -2.01, "RPBE": -1.98}, {"member": "θ-TaN(0001), with a full layer of NH in the places of the next N", "note": "1.1 per nm²; H bonded to the surface's Ta at 1.76 Å, reaching below the outermost atoms; in r²SCAN+rVV10 its class is unchecked against measurements; in RPA its class is unchecked against measurements", "RPA": -2.32, "r²SCAN+rVV10": -2.46, "rev-vdW-DF2": -2.4, "vdW-DF2": -2.36, "RPBE": -2.11}], "agreement": {"margin": 0.05, "all methods": {"on_each_member's_sign": {"agree": 2, "disagree": 0}, "on_each_pair's_order": {"agree": 1, "disagree": 0}}, "r²SCAN+rVV10 against RPA": {"on_each_member's_sign": {"agree": 2, "disagree": 0}, "on_each_pair's_order": {"agree": 1, "disagree": 0}, "mean_difference": -0.02, "mean_absolute_difference_as_percent_of_the_mean_size": 5.3, "mean_absolute_difference_in_changes_between_members_as_percent_of_their_mean_size": 200.0}, "rev-vdW-DF2 against RPA": {"on_each_member's_sign": {"agree": 2, "disagree": 0}, "on_each_pair's_order": {"agree": 1, "disagree": 0}, "mean_difference": -0.065, "mean_absolute_difference_as_percent_of_the_mean_size": 2.9, "mean_absolute_difference_in_changes_between_members_as_percent_of_their_mean_size": 25.0}, "vdW-DF2 against RPA": {"on_each_member's_sign": {"agree": 2, "disagree": 0}, "on_each_pair's_order": {"agree": 1, "disagree": 0}, "mean_difference": 0.075, "mean_absolute_difference_as_percent_of_the_mean_size": 5.1, "mean_absolute_difference_in_changes_between_members_as_percent_of_their_mean_size": 191.7}, "RPBE against RPA": {"on_each_member's_sign": {"agree": 2, "disagree": 0}, "on_each_pair's_order": {"agree": 1, "disagree": 0}, "mean_difference": 0.215, "mean_absolute_difference_as_percent_of_the_mean_size": 9.5, "mean_absolute_difference_in_changes_between_members_as_percent_of_their_mean_size": 8.3}}}]}